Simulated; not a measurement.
{"material": "Pm-3m SrMnO₃(111) on R-3m Ba₃P₂O₈(0001)", "family": "junctions of semiconductors and insulators", "design": {"substrate": "Ba3P2O8", "film": "SrMnO3", "fit": 1}, "method": "One abrupt interface between two stoichiometric slabs in vacuum, at 0 K, with the film strained to the substrate. Indices are on the axes of each space group's standard setting. Each crystal was relaxed beforehand in r²SCAN+rVV10 in VASP. The learned potential PET-MAD ranked its faces and endings, and with D3 chose the arrangement, and but for magnetic metals and some other magnets set the film's thinning and inner displacements and each slab's far face, which DFT holds as they are. r²SCAN+rVV10 in our DFT code (PAW, 480 eV, dipole correction) relaxed up to 6 Å on each side of the interface, and the same atoms of each slab alone, for up to three pairs of endings. The values are those of the pair with the highest work of separation less the cost of its two cuts, which is the potential's less what the bare slabs gain in DFT. Band edges are those of the unstrained bulk crystals in HSE06, plus any spin–orbit shift from r²SCAN in VASP, lined up by the atoms' potentials in each slab's middle, and followed to the interface along any field there.", "check_against_measurements": {"summary": "The valence offsets were compared with published measurements on 103 pairs, whatever face was measured, and the conduction offsets on 40, many of them derived from measured gaps. They were 0.91 and 0.93 eV off (root mean square). Half of the valence offsets were within 0.38 eV, but 19 missed by over 1 eV, and the worst by 3.9 eV. Sorted afterwards, those with a face that is said to be made neutral by a partly filled plane, or with a warning of a field, did no better than predicting no change, and those with a gap of over 6 eV were about 1.2 eV off. The work and the dipole are unchecked. About a fifth of the library was added after this comparison: most of its magnets, ordered alloys and semimetals, every crystal of over 24 atoms, and those with Pr, Nd or a noble gas.", "properties": {"valence offset": {"bar": "missed, with a mean error in a change of 0.92 eV, against a bar of 0.35 and 1.76 for predicting no change", "least_change_taken_as_resolved": "0.95 eV"}, "conduction offset": {"bar": "missed, with a mean error in a change of 0.70 eV, against a bar of 0.35 and 1.42 for predicting no change", "least_change_taken_as_resolved": "0.95 eV"}}}, "known_limit": "Our DFT code often warns that a k-mesh, which is shifted off Γ, lacks the crystal's symmetry. For 107 bulk crystals with that warning, the HSE06 gaps were within 0.1 eV of VASP's. Its effect on the slabs is untested.", "warnings": ["HSE06 can miss a magnet's gap by over 1 eV. It makes those of iron(III)'s and chromium(III)'s oxides too wide, and those of manganese(II)'s compounds too narrow.", "Nothing tests how far the two crystals would react in time, or whether this interface could be grown. Other faces, endings or oxygen contents can give very different values."], "caution": "Some of these results are doubtful; see the notes after them.", "substrate": {"formula": "Ba3P2O8", "space_group": "R-3m", "lattice_lengths_A": [5.575, 5.575, 20.902], "face": "(0001)", "cells_in_the_ending": 1, "outer_planes_before_relaxing": "Ba, O₃ at 0.5 Å, P at 1.1 Å, BaO₂ at 2.6 Å", "on_the_relaxed_bare_face": "each element's outermost atom lies at a depth of 0.0 Å for Ba, 0.4 Å for O and 0.9 Å for P", "hse06_gap_eV": 7.06, "r2scan_rvv10_gap_without_spin_orbit_coupling_eV": 5.98, "spin_orbit_coupling_included": true, "bare_ionisation_energy_eV": 5.31, "bare_electron_affinity_eV": -1.75}, "film": {"formula": "SrMnO3", "space_group": "Pm-3m", "lattice_lengths_A": [3.789, 3.789, 3.789], "face": "(111)", "cells_in_the_ending": 2, "outer_planes_before_relaxing": "Sr₂O₄, Mn₂ at 1.1 Å, Sr₂O₆ at 2.2 Å", "on_the_relaxed_bare_face": "each element's outermost atom lies at a depth of 0.0 Å for O, 0.4 Å for Sr and 1.4 Å for Mn", "space_group_note": "The group is that without the spins. The cell was relaxed in a magnetic order of lower symmetry.", "note": "The lattice lengths are the unstrained crystal's, and the bare levels the strained film's.", "hse06_gap_eV": 1.95, "r2scan_rvv10_gap_without_spin_orbit_coupling_eV": 0.97, "spin_orbit_coupling_included": false, "bare_ionisation_energy_eV": 5.13, "bare_electron_affinity_eV": 3.18}, "fit": "2 cells of SrMnO₃(111) on 2 of Ba₃P₂O₈(0001), with [01-1] along [1-210], in 53.8 Å² and 188 atoms; the film is strained by +4.0% and +4.0% in the plane and −1.5% along its normal", "values": {"valence_offset_eV": 0.56, "conduction_offset_eV": -4.55, "work_of_separation_J_per_m2": 1.09, "shortest_distance_across_A": 2.64, "interface_dipole_eV": 0.38, "alignment": "straddling (type I), with the lower conduction edge in SrMnO₃ and the higher valence edge in SrMnO₃"}, "standard_errors": {}, "definitions": {"valence_offset_eV": "The film's valence edge less the substrate's.", "conduction_offset_eV": "The film's conduction edge less the substrate's.", "work_of_separation_J_per_m2": "The energy to part the interface into two relaxed slabs, with the film still strained.", "shortest_distance_across_A": "The shortest distance between an atom of the substrate and one of the film.", "interface_dipole_eV": "How far joining raises the film's levels against the substrate's, from where a common vacuum level puts them."}, "search": ["the learned potential PET-MAD, with D3's dispersion, relaxed 32 placings of 2 pairs of endings, and has a work of separation of 1.22 J/m² for this one", "Ba₃P₂O₈ ends, before relaxing and in one cell of its face, in Ba, O₃ at 0.5 Å, P at 1.1 Å, BaO₂ at 2.6 Å", "SrMnO₃(111) is made neutral by a partly filled outer plane, and ends, before relaxing and in 2 cells of its face, in Sr₂O₄, Mn₂ at 1.1 Å, Sr₂O₆ at 2.2 Å", "the potential has no spin, and was given Ge in place of Mn"], "other_endings": ["in the same DFT with SrMnO₃ ending in O₂, Mn₂ at 1.1 Å, Sr₂O₆ at 2.2 Å, which ranks 0.72 J/m² behind: valence offset −0.40 eV, conduction offset −5.50 eV, dipole +0.20 eV and work of separation 0.62 J/m², with a bare ionisation energy of 5.91 eV for SrMnO₃ and O–Ba nearest across (its joined cell's furthest atom, of O, moved 1.64 Å; less sure, for a field in a slab, next to no gap in the joined cell, states deep in a bare slab's gap, a rearranged joined cell and a rearranged bare slab)"], "bonding": "shortest distance across 2.64 Å (Sr–O, the film's atom first); contacts within 1.17 times their covalent radii and 0.7 Å of both atoms' shortest: Sr–O 9.3 per nm² at 2.64–2.91 Å, O–Ba 9.3 per nm² at 2.68–3.18 Å, Sr–Ba 1.9 per nm² at 3.37 Å", "magnetism": ["bulk SrMnO₃ is antiferromagnetic, with 2.7 µB on Mn, which came lowest from 4 collinear starts in VASP's r²SCAN before it was relaxed, by 11 meV for each magnetic atom; longer and non-collinear orders weren't tried, and the real crystal's may differ", "in our DFT code's spheres, which differ from VASP's, its magnetic atoms nearest the interface have 1.4 to 2.3 µB on Mn, against 1.5 to 2.3 µB on Mn at the bare face; inside the slab they have 2.3 to 2.5 µB on Mn", "SrMnO₃'s cells are counted as magnetic ones, and its slab's moments needn't cancel", "SrMnO₃'s edges leave out spin–orbit coupling", "with spins started as in the bulk, the joined cell has 3.7 µB, and its parts 5.9"], "moments_of_the_structures_atoms_bohr_magnetons": [-0.0, 0.0, -0.0, -0.0, 0.0, -0.0, -0.0, -0.0, 0.0, -0.0, -0.0, -0.0, -0.0, -0.0, -0.0, -0.0, -0.0, 0.0, -0.0, -0.0, -0.0, 0.0, -0.0, -0.0, -0.0, -0.0, 0.0, -0.0, -0.0, -0.0, -0.0, -0.0, 0.0, 0.0, -0.0, 0.0, 0.0, 0.0, -0.0, -0.0, 0.0, -0.0, -0.0, 0.0, -0.0, -0.0, 0.0, 0.0, -0.0, -0.0, -0.0, -0.0, -0.0, -0.0, -0.0, -0.0, 0.0, -0.0, -0.0, -0.0, 0.0, -0.0, -0.0, -0.0, -0.0, 0.0, -0.0, -0.0, -0.0, -0.0, -0.0, 0.0, 0.0, 0.0, 0.0, 0.0, -0.0, -0.0, 0.02, 0.03, 2.08, 2.06, 0.0, -0.02, -0.01, 0.02, 0.0, 0.01, 0.01, 0.06, -2.21, -2.18, 0.08, -0.06, 0.03, -0.0, -0.05, -0.0, 0.02, 0.0, 2.34, 2.41, -0.0, 0.01, 0.01, -0.01, 0.0, 0.01, -0.03, -0.02, -2.47, -2.47, -0.01, -0.0, -0.0, 0.0, 0.0, 0.0, -0.01, 0.0, 2.47, 2.47, 0.0, 0.0, 0.0, 0.0, -0.0, 0.0, -0.0, 0.0, -2.47, -2.47, -0.0, 0.0, 0.0, 0.0, 0.0, 0.0, 0.0, -0.0, 2.46, 2.46, -0.0, -0.0, -0.0, 0.0, -0.0, 0.0, -0.0, -0.0, -2.47, -2.52, -0.01, 0.01, 0.01, 0.0, -0.0, 0.02, 0.01, -0.0, 2.42, 2.26, 0.0, -0.03, 0.01, 0.01, 0.0, -0.01, -0.02, -0.0, -2.95, -2.36, 0.07, 0.04, 0.04, 0.0, -0.03, -0.05, -0.04, -0.0, 1.43, 2.31, 0.0, 0.06, 0.0, 0.07, 0.04, 0.05], "structure": {"cell_A": [[5.575, 0.0, 0.0], [0.0, 9.656, 0.0], [0.0, 0.0, 60.48]], "symbols": "Ba O O O P O Ba O P O O O Ba Ba O O O P O Ba O P O O O Ba Ba O O O P O Ba O P O O O Ba Ba O O O P O Ba O P O O O Ba Ba O O O P O Ba O P O O O Ba Ba O O O P O Ba O P O O O Ba O O Mn Mn Sr O O O Sr O O O Mn Mn O O O Sr O O O Sr Mn Mn Sr O O O Sr O O O Mn Mn O O O Sr O O O Sr Mn Mn Sr O O O Sr O O O Mn Mn O O O Sr O O O Sr Mn Mn Sr O O O Sr O O O Mn Mn O O O Sr O O O Sr Mn Mn Sr O O O Sr O O O Mn Mn O O O Sr O O O Sr Mn Mn Sr O Sr O O O", "substrate_atoms": 78, "positions_from_the_learned_potential_A": [[2.79, 4.83, 7.59], [4.04, 2.33, 8.02], [1.53, 2.34, 8.02], [2.78, 0.16, 8.01], [2.79, 1.61, 8.56], [2.78, 1.6, 10.1], [0.0, 3.22, 10.06], [2.79, 4.83, 10.11], [2.79, 4.83, 11.65], [1.53, 4.1, 12.17], [4.05, 4.1, 12.17], [0.0, 1.45, 12.17], [2.79, 1.61, 12.71], [5.58, 3.22, 14.44], [1.26, 0.73, 14.98], [4.32, 0.73, 14.98], [2.79, 3.37, 14.98], [2.79, 4.83, 15.51], [0.0, 0.0, 17.04], [2.79, 1.61, 17.06], [5.58, 3.22, 17.08], [-0.0, 3.22, 18.61], [4.32, 2.49, 19.14], [1.26, 2.49, 19.14], [0.0, 4.67, 19.14], [0.0, 0.0, 19.68], [2.79, 1.61, 21.41], [1.26, 3.96, 21.94], [4.31, 3.96, 21.94], [5.57, 1.77, 21.86], [5.57, 3.21, 22.43], [5.56, 3.13, 23.96], [0.02, 0.04, 24.04], [2.76, 1.56, 24.03], [2.8, 1.64, 25.57], [1.54, 0.93, 26.14], [4.08, 0.96, 26.1], [2.78, 3.12, 26.03], [0.01, 3.26, 26.51], [0.0, 9.65, 7.59], [1.26, 7.16, 8.02], [4.32, 7.17, 8.02], [5.57, 4.99, 8.01], [5.57, 6.44, 8.56], [5.57, 6.43, 10.1], [2.79, 8.05, 10.06], [0.0, 9.65, 10.11], [0.0, 0.0, 11.65], [4.32, 8.93, 12.17], [1.26, 8.93, 12.17], [2.79, 6.28, 12.17], [0.0, 6.44, 12.71], [2.79, 8.05, 14.44], [4.05, 5.56, 14.98], [1.53, 5.56, 14.98], [5.58, 8.2, 14.98], [-0.0, 9.66, 15.51], [2.79, 4.83, 17.04], [5.58, 6.44, 17.06], [2.79, 8.05, 17.08], [2.79, 8.05, 18.61], [1.53, 7.32, 19.14], [4.05, 7.32, 19.14], [2.79, 9.5, 19.14], [2.79, 4.83, 19.68], [5.58, 6.44, 21.41], [4.05, 8.77, 21.96], [1.53, 8.78, 21.95], [2.79, 6.59, 21.9], [2.79, 8.04, 22.47], [2.79, 7.98, 24.0], [2.78, 4.94, 24.05], [0.04, 6.25, 24.12], [5.57, 6.43, 25.65], [4.31, 5.7, 26.22], [1.24, 5.74, 26.28], [5.53, 7.91, 26.02], [2.79, 8.1, 26.78], [2.52, 7.18, 52.52], [5.41, 0.1, 52.89], [2.56, 5.89, 51.4], [5.25, 0.28, 51.21], [5.13, 3.77, 50.55], [2.76, 4.19, 51.57], [4.05, 6.07, 50.32], [1.08, 5.89, 50.32], [2.41, 9.41, 52.75], [0.02, 8.56, 50.21], [1.05, 1.39, 50.69], [3.64, 0.91, 50.79], [2.37, 1.55, 49.41], [5.38, 6.93, 49.44], [5.21, 4.87, 48.27], [3.58, 2.64, 48.74], [0.93, 2.54, 48.34], [2.59, 5.08, 48.31], [2.42, 0.17, 48.27], [1.08, 7.32, 48.12], [4.0, 7.5, 48.16], [5.24, 0.21, 48.08], [5.42, 3.5, 47.16], [2.51, 8.2, 47.25], [2.52, 1.84, 46.09], [5.3, 1.84, 46.09], [1.12, 4.25, 46.09], [3.91, 4.25, 46.09], [5.3, 6.67, 46.09], [2.52, 6.67, 46.09], [3.91, 9.08, 46.09], [1.12, 9.08, 46.09], [5.3, 0.23, 45.01], [2.52, 5.06, 45.01], [2.52, 3.45, 43.94], [1.12, 1.03, 43.94], [3.91, 1.03, 43.94], [5.3, 3.45, 43.94], [5.3, 8.28, 43.94], [3.91, 5.86, 43.94], [1.12, 5.86, 43.94], [2.52, 8.28, 43.94], [2.52, 1.84, 42.86], [5.3, 6.67, 42.86], [5.3, 0.23, 41.78], [2.52, 0.23, 41.78], [3.91, 2.64, 41.78], [1.12, 2.64, 41.78], [2.52, 5.06, 41.78], [5.3, 5.06, 41.78], [1.12, 7.47, 41.78], [3.91, 7.47, 41.78], [2.52, 8.28, 40.7], [5.3, 3.45, 40.7], [5.3, 1.84, 39.63], [3.91, 9.08, 39.63], [1.12, 9.08, 39.63], [2.52, 1.84, 39.63], [2.52, 6.67, 39.63], [1.12, 4.25, 39.63], [3.91, 4.25, 39.63], [5.3, 6.67, 39.63], [5.3, 0.23, 38.55], [2.52, 5.06, 38.55], [2.52, 8.28, 37.47], [5.3, 8.28, 37.47], [1.12, 1.03, 37.47], [3.91, 1.03, 37.47], [5.3, 3.45, 37.47], [2.52, 3.45, 37.47], [3.91, 5.86, 37.47], [1.12, 5.86, 37.47], [5.3, 6.67, 36.39], [2.52, 1.84, 36.39], [2.52, 0.23, 35.32], [1.12, 7.47, 35.32], [3.91, 7.47, 35.32], [5.3, 0.23, 35.32], [5.3, 5.06, 35.32], [3.91, 2.64, 35.32], [1.12, 2.64, 35.32], [2.52, 5.06, 35.32], [2.52, 8.28, 34.24], [5.3, 3.45, 34.24], [5.36, 6.79, 33.08], [2.66, 6.64, 32.84], [4.02, 9.26, 33.24], [1.31, 8.92, 33.11], [2.33, 1.69, 33.17], [5.36, 1.95, 33.13], [1.24, 4.24, 33.14], [4.08, 4.34, 33.13], [2.63, 4.96, 32.26], [4.96, 0.36, 31.87], [4.8, 8.33, 31.05], [3.64, 6.84, 29.04], [0.26, 5.85, 30.76], [2.3, 8.4, 30.75], [2.78, 4.3, 30.71], [0.74, 0.87, 30.9], [3.58, 1.37, 31.1], [5.54, 3.41, 30.83], [5.18, 7.1, 29.75], [3.0, 1.78, 29.38], [2.73, 4.77, 28.29], [0.83, 7.86, 28.8], [0.16, 0.48, 28.33], [3.04, 0.16, 28.76], [4.32, 2.77, 28.76], [1.53, 2.6, 28.91]], "relaxed_positions_A": [[2.79, 4.83, 7.59], [4.04, 2.33, 8.02], [1.53, 2.34, 8.02], [2.78, 0.16, 8.01], [2.79, 1.61, 8.56], [2.78, 1.6, 10.1], [0.0, 3.22, 10.06], [2.79, 4.83, 10.11], [2.79, 4.83, 11.65], [1.53, 4.1, 12.17], [4.05, 4.1, 12.17], [0.0, 1.45, 12.17], [2.79, 1.61, 12.71], [5.58, 3.22, 14.44], [1.26, 0.73, 14.98], [4.32, 0.73, 14.98], [2.79, 3.37, 14.98], [2.79, 4.83, 15.51], [0.0, 0.0, 17.04], [2.79, 1.61, 17.06], [5.58, 3.22, 17.08], [0.0, 3.22, 18.61], [4.32, 2.49, 19.14], [1.26, 2.49, 19.14], [0.0, 4.67, 19.14], [0.0, 0.0, 19.68], [2.79, 1.61, 21.41], [1.26, 3.96, 21.94], [4.3, 3.96, 21.95], [5.57, 1.77, 21.87], [5.57, 3.21, 22.44], [5.57, 3.14, 23.97], [-0.0, 0.04, 24.04], [2.77, 1.56, 24.03], [2.78, 1.63, 25.56], [1.51, 0.92, 26.11], [4.05, 0.94, 26.1], [2.77, 3.11, 26.02], [-0.02, 3.22, 26.5], [0.0, 9.65, 7.59], [1.26, 7.16, 8.02], [4.32, 7.17, 8.02], [5.57, 4.99, 8.01], [5.57, 6.44, 8.56], [5.57, 6.43, 10.1], [2.79, 8.05, 10.06], [0.0, 9.65, 10.11], [0.0, 0.0, 11.65], [4.32, 8.93, 12.17], [1.26, 8.93, 12.17], [2.79, 6.28, 12.17], [0.0, 6.44, 12.71], [2.79, 8.05, 14.44], [4.05, 5.56, 14.98], [1.53, 5.56, 14.98], [5.58, 8.2, 14.98], [0.0, 9.66, 15.51], [2.79, 4.83, 17.04], [5.58, 6.44, 17.06], [2.79, 8.05, 17.08], [2.79, 8.05, 18.61], [1.53, 7.32, 19.14], [4.05, 7.32, 19.14], [2.79, 9.5, 19.14], [2.79, 4.83, 19.68], [5.58, 6.44, 21.41], [4.05, 8.77, 21.97], [1.52, 8.77, 21.97], [2.78, 6.59, 21.93], [2.78, 8.04, 22.49], [2.78, 7.99, 24.02], [2.77, 4.93, 24.05], [0.01, 6.28, 24.16], [5.55, 6.43, 25.7], [4.29, 5.71, 26.27], [1.23, 5.73, 26.32], [5.53, 7.92, 26.1], [2.8, 8.17, 26.73], [2.68, 7.16, 52.33], [5.57, 0.08, 52.7], [2.73, 5.87, 51.21], [5.42, 0.26, 51.02], [5.3, 3.75, 50.36], [2.92, 4.16, 51.38], [4.21, 6.05, 50.13], [1.25, 5.87, 50.13], [2.58, 9.38, 52.56], [0.18, 8.54, 50.02], [1.22, 1.37, 50.5], [3.81, 0.89, 50.6], [2.53, 1.53, 49.22], [5.54, 6.91, 49.24], [5.37, 4.85, 48.08], [3.74, 2.61, 48.55], [1.1, 2.51, 48.14], [2.75, 5.05, 48.12], [2.58, 0.14, 48.08], [1.24, 7.3, 47.93], [4.16, 7.48, 47.97], [5.4, 0.19, 47.89], [5.59, 3.48, 46.97], [2.67, 8.17, 47.06], [2.68, 1.81, 45.9], [5.47, 1.81, 45.9], [1.29, 4.23, 45.9], [4.08, 4.23, 45.9], [5.47, 6.64, 45.9], [2.68, 6.64, 45.9], [4.08, 9.06, 45.9], [1.29, 9.06, 45.9], [5.47, 0.21, 44.82], [2.68, 5.03, 44.82], [2.68, 3.42, 43.74], [1.29, 1.01, 43.74], [4.08, 1.01, 43.74], [5.47, 3.42, 43.74], [5.47, 8.25, 43.74], [4.08, 5.84, 43.74], [1.29, 5.84, 43.74], [2.68, 8.25, 43.74], [2.68, 1.81, 42.67], [5.47, 6.64, 42.67], [5.47, 0.21, 41.59], [2.68, 0.21, 41.59], [4.08, 2.62, 41.59], [1.29, 2.62, 41.59], [2.68, 5.03, 41.59], [5.47, 5.03, 41.59], [1.29, 7.45, 41.59], [4.08, 7.45, 41.59], [2.68, 8.25, 40.51], [5.47, 3.42, 40.51], [5.47, 1.81, 39.43], [4.08, 9.06, 39.43], [1.29, 9.06, 39.43], [2.68, 1.81, 39.43], [2.68, 6.64, 39.43], [1.29, 4.23, 39.43], [4.08, 4.23, 39.43], [5.47, 6.64, 39.43], [5.47, 0.21, 38.36], [2.68, 5.03, 38.36], [2.68, 8.25, 37.28], [5.47, 8.25, 37.28], [1.29, 1.01, 37.28], [4.08, 1.01, 37.28], [5.47, 3.42, 37.28], [2.68, 3.42, 37.28], [4.08, 5.84, 37.28], [1.29, 5.84, 37.28], [5.47, 6.64, 36.2], [2.68, 1.81, 36.2], [2.68, 0.21, 35.12], [1.29, 7.45, 35.12], [4.08, 7.45, 35.12], [5.47, 0.21, 35.12], [5.47, 5.03, 35.12], [4.08, 2.62, 35.12], [1.29, 2.62, 35.12], [2.68, 5.03, 35.12], [2.68, 8.25, 34.05], [5.47, 3.42, 34.05], [5.49, 6.68, 33.06], [2.71, 6.66, 32.82], [4.04, 9.06, 33.02], [1.31, 9.01, 32.97], [2.68, 1.78, 33.0], [5.52, 1.78, 33.03], [1.22, 4.17, 33.0], [4.18, 4.26, 32.91], [2.66, 4.92, 32.0], [5.47, 0.3, 31.93], [5.29, 8.2, 30.94], [4.01, 6.62, 29.22], [0.81, 5.71, 30.58], [2.71, 8.5, 30.81], [2.74, 3.61, 30.75], [1.21, 0.95, 30.83], [4.13, 1.06, 30.93], [5.56, 3.26, 30.79], [5.57, 6.96, 29.77], [2.82, 1.88, 29.59], [2.72, 4.68, 28.23], [1.05, 7.7, 28.74], [0.07, 0.51, 28.5], [2.88, 0.3, 28.76], [4.17, 2.69, 28.73], [1.43, 2.63, 28.7]], "largest_force_eV_per_A": 0.076}, "notes_on_the_results": {"warnings": ["The slab of SrMnO₃ carries a field, by which its levels are put 0.13 eV lower at the interface than in its middle. The values are less sure for that.", "In the slab of SrMnO₃, the elements' potentials have shifted from the bulk's by amounts that differ by 0.41 eV, and their mean places its edges.", "Alone, the slab of SrMnO₃ has states deep in its gap, as a face that isn't fully reconstructed does. Its bare levels, the dipole and the work may therefore be far from a real surface's, and so may the line-up where the crystals hardly bond.", "The joined cell has next to no gap in r²SCAN, so the offsets depend on how the states there are filled.", "The joined cell has rearranged, moving an atom of O in SrMnO₃ by 1.8 Å, and another search could end elsewhere.", "The crystals have begun to react or mix, and the values include that. These atoms have lost at least half of their shortest bonds to their own crystal, and are bonded to the other: 1 O of SrMnO₃ (from Mn to Ba).", "Alone, the slab of SrMnO₃ has rearranged, moving an atom of O by 1.6 Å. Its bare levels are that slab's, and the work is measured against it."]}, "run_times": ["structure search with the learned potential PET-MAD and D3 (188 atoms): 932 s on 16 vCPUs (AMD EPYC).", "r²SCAN+rVV10 potentials and edges of a bulk crystal in our DFT code, 2 runs (10 to 13 atoms): 5 to 9 s each on 16 vCPUs (AMD EPYC).", "HSE06 band edges of a bulk crystal in our DFT code, 2 runs (10 to 13 atoms): 10 to 21 s each on 16 vCPUs (AMD EPYC, Intel Xeon).", "r²SCAN+rVV10 relaxation of a slab in our DFT code, 2 runs (188 atoms): 4,315 to 6,659 s each on 16 vCPUs (AMD EPYC).", "r²SCAN+rVV10 relaxation of a slab in our DFT code, 7 runs (78 to 188 atoms): 96 to 3,739 s each on 16 vCPUs (AMD EPYC).", "r²SCAN+rVV10 single point of a slab in our DFT code, 5 runs (78 to 188 atoms): 31 to 846 s each on 16 vCPUs (AMD EPYC)."]}